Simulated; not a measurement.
{"subject": "Diffusion of F along the Σ13 (431)[-111] symmetric tilt boundary of W (bcc)", "series": ["Solutes and the host's own atoms diffusing along the Σ13 (431)[-111] symmetric tilt boundary of W (bcc), in which the moving element changes", "Diffusion of F along grain boundaries of W (bcc), in which the boundary changes", "Diffusion of F along the Σ13 (431)[-111] symmetric tilt boundary of metals, in which the host changes"], "method": "Plane-wave PAW r²SCAN, at a cutoff of 570 eV, with no spin–orbit coupling, zero-point energy, tunnelling or entropy. The periodic cell has 160 sites and one defect, 10.4 Å from its images. Its size is fixed, as are the atoms at its second boundary, 12.7 Å away. The perfect crystal's cell has 128 sites, and meshes that are about as dense. A learned potential proposed the defect's forms and the hops between them, some of several atoms at once, within about 4.5 Å of the boundary. An optimiser of ours then relaxed on r²SCAN's forces the forms that might be lowest, and the forms and saddles of the lowest routes, aiming at 0.03 eV/Å, on 4 k-points and with a Gaussian smearing of 0.25 eV. Those runs had no spin. Hops in which atoms pass from site to site in a ring round the cell were left out. Each relaxed hop was traced from end to end, in steps that move no atom by more than about 1 Å, so a short one may have no points but its ends and its top. No frequencies were calculated. Each energy is a single point on 24 k-points, with a search for lower electronic states, extrapolated from a smearing of 0.15 eV. There the program solves a few k-points and interpolates to the rest, and the search's trials take a coarser mesh. The other methods are such single points on r²SCAN's deciding structures, on 24 k-points, scaled to their own volume of W: PBEsol (510 eV, lengths × 0.9952) and RPBE (510 eV, lengths × 1.0091). Lengths, charges and moments are r²SCAN's. A route is a chain of hops that carries F on without end, at least partly along the named direction, and its migration barrier is its highest point over that defect's lowest form. A guest and its vacancy or extra atom travel together, within about half the cell's width, so routes on which they part are left out. Each activation energy counts from the lowest state in its own cell, so where the boundary binds the mover it can have a higher one than the crystal and still carry more. An activation energy adds the cost of forming that defect from the lowest state of F in the same cell, with the host's atoms taken from or given to the perfect crystal.", "known_errors": "In random cases without a gap, a second search, twice as hard and on another potential, changed the easiest direction's value by 0.03 eV on average (2% of the mean value), and by over 0.1 eV in 4 of 32, and the other direction's by 0.02 eV on average (1% of the mean value), and by over 0.1 eV in 3 of 32. In tests, mostly of metals' grain boundaries, a new search in a cell of about twice the area changed the easiest direction's value by 0.15 eV on average (8% of the mean value), and by over 0.1 eV in 7 of 12, and the other direction's by 0.13 eV on average (6% of the mean value), and by over 0.1 eV in 3 of 11. One ordered boundary or interface at 0 K isn't a real one, which is more disordered and has many routes.", "lab_check": "This sort missed its lab check, of activation energies in metals. Differences between guests in one metal were off by 0.41 eV, or 148% of their measured size. Differences between metals' self-diffusion were off by 0.50 eV, or 54% of their measured size. Most guests' measurements are of the triple product, which includes segregation, and were compared with the route's top over the guest in the perfect crystal. The median of three of our higher-energy boundaries stood for a polycrystal. Each was taken in its easiest direction, though a real polycrystal needs the harder ones too.", "clean_boundary": {"method": "r²SCAN", "crystal": "bcc", "sigma": 13, "disorientation_deg": 27.8, "energy_J_m2": 2.544, "excess_volume_A": 0.31, "work_of_separation_J_m2": 5.02, "roomiest_hole_radius_A": 2.1, "roomiest_hole_radius_in_the_bulk_A": 1.77, "repeat_in_coincidence_cells": 1, "found_by": "A search of 2,739 trials on interatomic potentials, ranked by the learned PET-MAD, varied the grains' slide, the boundary's number of atoms and its repeat, at the crystal's composition. r²SCAN relaxed the lowest candidates, and this is the lowest of those that ended soundly, or the simplest that ties with it."}, "in_the_perfect_crystal": [{"defect": "F on a site", "searched": {"PET-MAD": {"starts": 5, "forms": 2}, "r²SCAN": {"forms": 1}}, "forms": [{"form": "A", "F": {"neighbours_A": {"W": [2.19, 2.33, 2.34, 2.34, 2.35]}, "next_atom_beyond_those_A": 3.35, "Voronoi_volume_A3": 14.9, "from_the_nearest_W_site_A": 1.06, "Bader_charge_e": -0.79}, "over_the_lowest_form_eV": {"r²SCAN": 0.0}}], "lowest_form_over_the_lowest_state_of_F_here_eV": {"r²SCAN": 0.0, "PBEsol": 0.0, "RPBE": 0.0}}, {"defect": "F in place of W, with one W vacancy", "not_calculated": "The learned potential put this defect's forms, and any routes that it found, over 1 eV above another's."}, {"defect": "F as an interstitial", "searched": {"PET-MAD": {"starts": 22, "forms": 2, "paths": 70}, "r²SCAN": {"forms": 1, "paths": 5, "further_tops_looked_at": 5}}, "forms": [{"form": "A", "F": {"neighbours_A": {"W": [2.01, 2.01, 2.02, 2.02]}, "next_atom_beyond_those_A": 2.9, "Voronoi_volume_A3": 10.8, "Bader_charge_e": -0.84}, "over_the_lowest_form_eV": {"r²SCAN": 0.0}}], "lowest_form_over_the_lowest_state_of_F_here_eV": {"r²SCAN": 0.59, "PBEsol": 0.68, "RPBE": 0.81}, "main_hops": [{"hop": 1, "between_forms": ["A", "A"], "atoms_that_move_A": [["F", 1.12]], "F_at_the_top": {"neighbours_A": {"W": [1.97, 1.97, 2.04, 2.37, 2.37]}, "next_atom_beyond_those_A": 2.8, "Voronoi_volume_A3": 10.9, "Bader_charge_e": -0.85}, "top_over_its_two_ends_eV": {"r²SCAN": [0.37, 0.37]}, "top_over_the_lowest_form_eV": {"r²SCAN": 0.37}}], "lowest_route_in_any_direction": {"hops_in_a_repeat": 4, "repeat_A": 3.17, "highest_hop": 1, "migration_barrier_eV": {"r²SCAN": 0.37, "PBEsol": 0.36, "RPBE": 0.33}}}], "at_the_boundary": [{"defect": "F on a site", "searched": {"PET-MAD": {"starts": 23, "forms": 7}, "r²SCAN": {"forms": 1}}, "forms": [{"form": "A", "F": {"height_A": 1.36, "neighbours_A": {"W": [2.12, 2.14, 2.16]}, "next_atom_beyond_those_A": 2.98, "Voronoi_volume_A3": 16.5, "from_the_nearest_W_site_A": 1.01, "Bader_charge_e": -0.79}, "over_the_lowest_form_eV": {"r²SCAN": 0.0}}], "lowest_form_over_the_lowest_state_of_F_here_eV": {"r²SCAN": 0.63, "PBEsol": 0.66, "RPBE": 0.5}}, {"defect": "F in place of W, with one W vacancy", "not_calculated": "The learned potential put this defect's forms, and any routes that it found, over 1 eV above another's."}, {"defect": "F as an interstitial", "searched": {"PET-MAD": {"starts": 105, "forms": 22, "paths": 59}, "r²SCAN": {"forms": 3, "paths": 3, "further_tops_looked_at": 8}}, "forms": [{"form": "A", "F": {"height_A": 0.57, "neighbours_A": {"W": [2.13, 2.17, 2.2]}, "next_atom_beyond_those_A": 2.51, "Voronoi_volume_A3": 13.1, "Bader_charge_e": -0.83}, "over_the_lowest_form_eV": {"r²SCAN": 0.0}}, {"form": "B", "F": {"height_A": 1.68, "neighbours_A": {"W": [2.12, 2.17, 2.17, 2.22]}, "next_atom_beyond_those_A": 2.84, "Voronoi_volume_A3": 13.1, "Bader_charge_e": -0.82}, "host_atoms_well_off_their_sites": 1, "over_the_lowest_form_eV": {"r²SCAN": 0.62}}], "lowest_form_over_the_lowest_state_of_F_here_eV": {"r²SCAN": 0.0, "PBEsol": 0.0, "RPBE": 0.0}, "main_hops": [{"hop": 1, "between_forms": ["A", "A"], "atoms_that_move_A": [["F", 2.74]], "F_at_the_top": {"height_A": 0.09, "neighbours_A": {"W": [2.1, 2.16, 2.17, 2.27, 2.55]}, "next_atom_beyond_those_A": 2.98, "Voronoi_volume_A3": 12.8, "Bader_charge_e": -0.82}, "top_over_its_two_ends_eV": {"r²SCAN": [0.64, 0.64]}, "top_over_the_lowest_form_eV": {"r²SCAN": 0.64}}, {"hop": 2, "between_forms": ["A", "B"], "atoms_that_move_A": [["F", 2.27], ["W", 1.18]], "F_at_the_top": {"height_A": 0.08, "neighbours_A": {"W": [1.99, 2.02, 2.15]}, "next_atom_beyond_those_A": 2.59, "Voronoi_volume_A3": 13.4, "Bader_charge_e": -0.82}, "top_over_its_two_ends_eV": {"r²SCAN": [1.56, 0.94]}, "top_over_the_lowest_form_eV": {"r²SCAN": 1.56}}, {"hop": 3, "between_forms": ["A", "B"], "atoms_that_move_A": [["F", 4.51], ["W", 0.94]], "F_at_the_top": {"height_A": 0.62, "neighbours_A": {"W": [1.96, 2.01, 2.14, 2.22, 2.49]}, "next_atom_beyond_those_A": 3.08, "Voronoi_volume_A3": 12.1, "Bader_charge_e": -0.84}, "top_over_its_two_ends_eV": {"r²SCAN": [2.12, 1.5]}, "top_over_the_lowest_form_eV": {"r²SCAN": 2.12}}], "lowest_route_along_[-111]": {"hops_in_a_repeat": 1, "repeat_A": {"[-111]": 2.74, "[2-57]": 0.0}, "highest_hop": 1, "migration_barrier_eV": {"r²SCAN": 0.64, "PBEsol": 0.61, "RPBE": 0.59}}, "lowest_route_along_[2-57]": {"hops_in_a_repeat": 4, "repeat_A": {"[-111]": 0.92, "[2-57]": 9.33}, "highest_hop": 3, "migration_barrier_eV": {"r²SCAN": 2.12, "PBEsol": 2.23, "RPBE": 2.12}}}], "result": {"in the perfect crystal": {"carried_in_r²SCAN_by": "F as an interstitial", "activation_energy_eV": {"r²SCAN": 0.96, "PBEsol": 1.04, "RPBE": 1.14}}, "along [-111]": {"carried_in_r²SCAN_by": "F as an interstitial", "activation_energy_eV": {"r²SCAN": 0.64, "PBEsol": 0.61, "RPBE": 0.59}}, "along [2-57]": {"carried_in_r²SCAN_by": "F as an interstitial", "activation_energy_eV": {"r²SCAN": 2.12, "PBEsol": 2.23, "RPBE": 2.12}}, "segregation_energy_eV_negative_if_bound": {"r²SCAN": -2.99, "PBEsol": -2.79, "RPBE": -2.62}, "easiest_top_over_the_lowest_state_in_the_perfect_crystal_eV": {"r²SCAN": -2.35, "PBEsol": -2.18, "RPBE": -2.02}, "easiest_direction_less_the_perfect_crystal_eV": {"r²SCAN": -0.32, "PBEsol": -0.43, "RPBE": -0.55}, "agreement": "The methods agree on the sign. In r²SCAN, PBEsol and RPBE the activation energy is lower along the boundary. They span 0.23 eV, or 42% of the largest.", "with_the_segregation_energy_counted": {"about": "That difference plus the segregation energy is the change in the activation energy of the flux of F, while it's dilute and in equilibrium with the perfect crystal. A strongly bound one soon fills its sites, and then gains less.", "easiest_direction_less_the_perfect_crystal_eV": {"r²SCAN": -3.31, "PBEsol": -3.22, "RPBE": -3.16}, "agreement": "The methods agree on the sign. In r²SCAN, PBEsol and RPBE that flux has a lower activation energy along the boundary. They span 0.15 eV, or 5% of the largest."}, "log10_rates": {"about": "The common logarithm of (kT/h) exp(−E/kT), per second, with that activation energy as E. The prefactor is assumed, and entropies and correlation are left out, so it may be off by a few powers of ten.", "at_100_C": {"easiest direction": {"r²SCAN": 4.2, "PBEsol": 4.7, "RPBE": 4.9, "spread": 0.7}, "perfect crystal": {"r²SCAN": -0.1, "PBEsol": -1.2, "RPBE": -2.5, "spread": 2.4}}, "at_400_C": {"easiest direction": {"r²SCAN": 8.4, "PBEsol": 8.6, "RPBE": 8.7, "spread": 0.3}, "perfect crystal": {"r²SCAN": 6.0, "PBEsol": 5.4, "RPBE": 4.6, "spread": 1.4}}}}, "structures": {"of": "F as an interstitial, at the boundary, relaxed in r²SCAN", "cell_A": [[10.9777, 0.0, 0.0], [-4.574, 9.3292, 0.0], [0.0, 0.0, 25.4764]], "boundary_at_z_A": 12.74, "symbols": "W W W W W W W W W W W W W W W W W W W W W W W W W W W W W W W W W W W W W W W W W W W W W W W W W W W W W W W W W W W W W W W W W W W W W W W W W W W W W W W W W W W W W W W W W W W W W W W W W W W W W W W W W W W W W W W W W W W W W W W W W W W W W W W W W W W W W W W W W W W W W W W W W W W W W W W W W W W W W W W W F", "lowest_form_A": [[3.29, 6.34, 0.62], [2.52, 8.93, 0.95], [0.81, 2.22, 1.76], [1.27, 6.88, 23.72], [2.06, 4.26, 24.53], [2.83, 1.67, 24.85], [6.03, 6.34, 0.62], [5.27, 8.93, 0.95], [3.55, 2.22, 1.76], [4.01, 6.88, 23.72], [4.81, 4.26, 24.53], [5.58, 1.67, 24.85], [8.78, 6.34, 0.62], [8.01, 8.93, 0.95], [6.3, 2.22, 1.76], [6.76, 6.88, 23.72], [7.55, 4.26, 24.53], [8.32, 1.67, 24.85], [11.52, 6.34, 0.62], [10.76, 8.93, 0.95], [9.04, 2.22, 1.76], [9.5, 6.88, 23.72], [10.3, 4.26, 24.53], [11.06, 1.67, 24.85], [2.47, 4.63, 2.36], [1.57, 7.19, 2.97], [2.53, 0.34, 3.5], [1.6, 2.86, 4.21], [0.68, 5.38, 4.82], [2.5, 7.88, 5.42], [0.69, 1.05, 6.02], [2.5, 3.58, 6.68], [1.61, 6.08, 7.28], [3.43, 8.59, 7.89], [1.59, 1.78, 8.5], [0.66, 4.29, 9.2], [2.53, 6.78, 9.75], [0.73, -0.0, 10.37], [2.38, 2.41, 10.97], [1.5, 4.97, 11.66], [0.83, 7.63, 12.12], [0.38, 3.02, 13.36], [1.14, 0.42, 13.67], [2.84, 7.26, 14.58], [1.16, 4.71, 15.16], [2.08, 2.15, 15.73], [1.12, 9.02, 16.28], [2.05, 6.49, 16.99], [2.98, 3.96, 17.59], [1.16, 1.46, 18.18], [2.97, 8.28, 18.79], [1.15, 5.75, 19.45], [2.04, 3.24, 20.06], [0.22, 0.73, 20.66], [2.06, 7.54, 21.27], [2.99, 5.02, 21.97], [1.11, 2.53, 22.51], [2.93, 9.3, 23.11], [5.21, 4.63, 2.36], [4.31, 7.19, 2.97], [5.27, 0.34, 3.5], [4.35, 2.85, 4.21], [3.42, 5.37, 4.82], [5.24, 7.88, 5.42], [3.44, 1.05, 6.02], [5.25, 3.58, 6.68], [4.35, 6.08, 7.28], [6.18, 8.6, 7.89], [4.34, 1.77, 8.5], [3.41, 4.29, 9.17], [5.28, 6.78, 9.73], [3.47, 0.0, 10.37], [5.14, 2.42, 10.96], [4.4, 4.99, 11.55], [3.6, 7.7, 12.09], [3.12, 2.92, 13.36], [3.88, 0.43, 13.68], [5.63, 7.2, 14.56], [3.97, 4.69, 15.21], [4.83, 2.16, 15.73], [3.87, 9.02, 16.29], [4.8, 6.49, 16.99], [5.73, 3.96, 17.59], [3.9, 1.45, 18.19], [5.71, 8.28, 18.79], [3.9, 5.75, 19.46], [4.79, 3.24, 20.05], [2.97, 0.73, 20.66], [4.81, 7.54, 21.27], [5.74, 5.02, 21.97], [3.86, 2.54, 22.51], [5.67, 9.3, 23.11], [7.96, 4.63, 2.36], [7.06, 7.19, 2.97], [8.02, 0.34, 3.5], [7.09, 2.85, 4.21], [6.16, 5.37, 4.82], [7.99, 7.88, 5.42], [6.18, 1.05, 6.02], [8.0, 3.58, 6.68], [7.1, 6.08, 7.29], [8.92, 8.59, 7.9], [7.09, 1.78, 8.51], [6.18, 4.28, 9.16], [8.03, 6.78, 9.75], [6.22, 0.0, 10.37], [7.88, 2.43, 10.98], [7.06, 5.04, 11.75], [6.32, 7.62, 12.13], [5.86, 3.02, 13.35], [6.62, 0.42, 13.71], [8.35, 7.14, 14.52], [6.68, 4.73, 15.11], [7.57, 2.17, 15.72], [6.62, 9.01, 16.27], [7.55, 6.48, 16.98], [8.47, 3.97, 17.58], [6.65, 1.46, 18.19], [8.45, 8.28, 18.79], [6.64, 5.75, 19.45], [7.54, 3.25, 20.05], [5.71, 0.73, 20.66], [7.55, 7.54, 21.26], [8.48, 5.02, 21.97], [6.6, 2.54, 22.51], [8.42, 9.3, 23.11], [10.7, 4.63, 2.36], [9.8, 7.19, 2.97], [10.76, 0.34, 3.5], [9.84, 2.85, 4.21], [8.91, 5.37, 4.82], [10.73, 7.88, 5.42], [8.92, 1.05, 6.02], [10.73, 3.58, 6.69], [9.84, 6.08, 7.29], [11.66, 8.59, 7.9], [9.83, 1.79, 8.5], [8.9, 4.3, 9.21], [10.76, 6.79, 9.74], [8.96, 0.0, 10.37], [10.62, 2.41, 10.98], [9.81, 5.04, 11.75], [9.06, 7.63, 12.12], [8.61, 3.02, 13.36], [9.38, 0.43, 13.68], [11.09, 7.14, 14.52], [9.42, 4.72, 15.12], [10.32, 2.15, 15.71], [9.36, 9.01, 16.26], [10.29, 6.49, 16.98], [11.22, 3.97, 17.58], [9.39, 1.46, 18.18], [11.2, 8.28, 18.79], [9.39, 5.75, 19.45], [10.28, 3.25, 20.05], [8.46, 0.74, 20.66], [10.3, 7.54, 21.26], [11.22, 5.02, 21.97], [9.35, 2.53, 22.51], [11.16, 9.3, 23.11], [3.32, 5.52, 13.31]], "top_of_the_easiest_route_A": [[3.29, 6.34, 0.62], [2.52, 8.93, 0.95], [0.81, 2.22, 1.76], [1.27, 6.88, 23.72], [2.06, 4.26, 24.53], [2.83, 1.67, 24.85], [6.03, 6.34, 0.62], [5.27, 8.93, 0.95], [3.55, 2.22, 1.76], [4.01, 6.88, 23.72], [4.81, 4.26, 24.53], [5.58, 1.67, 24.85], [8.78, 6.34, 0.62], [8.01, 8.93, 0.95], [6.3, 2.22, 1.76], [6.76, 6.88, 23.72], [7.55, 4.26, 24.53], [8.32, 1.67, 24.85], [11.52, 6.34, 0.62], [10.76, 8.93, 0.95], [9.04, 2.22, 1.76], [9.5, 6.88, 23.72], [10.3, 4.26, 24.53], [11.06, 1.67, 24.85], [2.47, 4.63, 2.36], [1.57, 7.18, 2.97], [2.53, 0.34, 3.5], [1.6, 2.85, 4.21], [0.68, 5.37, 4.82], [2.5, 7.88, 5.42], [0.69, 1.04, 6.02], [2.51, 3.57, 6.68], [1.61, 6.07, 7.28], [3.43, 8.58, 7.89], [1.6, 1.76, 8.49], [0.65, 4.25, 9.15], [2.55, 6.77, 9.74], [0.75, -0.01, 10.35], [2.4, 2.38, 10.97], [1.46, 4.79, 11.57], [0.81, 7.6, 12.11], [0.38, 3.03, 13.36], [1.14, 0.43, 13.67], [2.88, 7.24, 14.65], [1.19, 4.74, 15.14], [2.09, 2.17, 15.71], [1.12, 9.04, 16.29], [2.05, 6.5, 17.0], [2.99, 3.97, 17.59], [1.16, 1.47, 18.18], [2.96, 8.3, 18.8], [1.15, 5.75, 19.46], [2.05, 3.25, 20.05], [0.22, 0.74, 20.66], [2.06, 7.54, 21.27], [2.99, 5.02, 21.97], [1.12, 2.54, 22.51], [2.93, 9.3, 23.11], [5.21, 4.63, 2.36], [4.31, 7.18, 2.97], [5.27, 0.34, 3.51], [4.35, 2.85, 4.21], [3.42, 5.37, 4.82], [5.24, 7.88, 5.42], [3.44, 1.04, 6.03], [5.25, 3.57, 6.69], [4.36, 6.07, 7.29], [6.18, 8.58, 7.89], [4.34, 1.76, 8.51], [3.42, 4.28, 9.18], [5.28, 6.78, 9.75], [3.49, -0.02, 10.36], [5.14, 2.42, 10.98], [4.38, 5.01, 11.68], [3.7, 7.78, 12.16], [3.13, 3.03, 13.35], [3.88, 0.44, 13.66], [5.61, 7.15, 14.53], [3.95, 4.72, 15.16], [4.83, 2.17, 15.72], [3.88, 9.04, 16.3], [4.81, 6.5, 16.99], [5.73, 3.98, 17.58], [3.9, 1.47, 18.18], [5.71, 8.29, 18.79], [3.9, 5.75, 19.46], [4.79, 3.25, 20.05], [2.97, 0.74, 20.66], [4.81, 7.54, 21.26], [5.74, 5.02, 21.97], [3.86, 2.54, 22.51], [5.67, 9.3, 23.11], [7.96, 4.63, 2.36], [7.06, 7.18, 2.97], [8.02, 0.34, 3.5], [7.09, 2.85, 4.21], [6.16, 5.37, 4.82], [7.99, 7.88, 5.42], [6.18, 1.05, 6.03], [7.99, 3.57, 6.69], [7.1, 6.07, 7.29], [8.93, 8.58, 7.89], [7.08, 1.77, 8.51], [6.16, 4.28, 9.2], [8.03, 6.77, 9.75], [6.22, -0.03, 10.39], [7.88, 2.42, 10.98], [7.05, 5.04, 11.76], [6.34, 7.66, 12.12], [5.86, 3.02, 13.36], [6.61, 0.43, 13.7], [8.33, 7.16, 14.51], [6.69, 4.73, 15.12], [7.58, 2.18, 15.72], [6.62, 9.02, 16.26], [7.54, 6.5, 16.98], [8.47, 3.98, 17.58], [6.65, 1.47, 18.19], [8.45, 8.29, 18.78], [6.64, 5.75, 19.45], [7.54, 3.25, 20.05], [5.71, 0.74, 20.66], [7.55, 7.54, 21.26], [8.48, 5.02, 21.97], [6.6, 2.54, 22.51], [8.41, 9.3, 23.11], [10.7, 4.63, 2.36], [9.8, 7.18, 2.97], [10.76, 0.34, 3.5], [9.84, 2.85, 4.21], [8.91, 5.37, 4.82], [10.73, 7.88, 5.42], [8.92, 1.04, 6.02], [10.73, 3.57, 6.67], [9.84, 6.07, 7.29], [11.67, 8.58, 7.9], [9.83, 1.78, 8.49], [8.89, 4.28, 9.2], [10.77, 6.76, 9.74], [8.98, 0.01, 10.34], [10.6, 2.38, 10.98], [9.79, 5.01, 11.74], [9.08, 7.62, 12.12], [8.6, 3.03, 13.36], [9.37, 0.43, 13.68], [11.05, 7.2, 14.56], [9.43, 4.74, 15.11], [10.32, 2.17, 15.71], [9.36, 9.03, 16.27], [10.28, 6.5, 16.99], [11.22, 3.98, 17.57], [9.4, 1.47, 18.18], [11.2, 8.29, 18.79], [9.39, 5.75, 19.45], [10.28, 3.25, 20.05], [8.46, 0.74, 20.66], [10.3, 7.54, 21.26], [11.22, 5.02, 21.97], [9.35, 2.54, 22.51], [11.16, 9.3, 23.11], [2.42, 6.17, 12.83]]}, "run_times": ["search for forms and paths on the learned potential PET-MAD, 19 runs (127 to 161 atoms): 2 to 936 s each on 8 vCPUs (AMD EPYC, Intel Xeon).", "search for forms and paths on the learned potential PET-MAD, 2 runs (159 to 161 atoms): 1,769 to 4,729 s each on 16 vCPUs (AMD EPYC).", "r²SCAN relaxations of forms, paths and saddles in the DFT code, 16 runs (128 to 161 atoms): 172 to 2,261 s each on 16 vCPUs (AMD EPYC, Intel Xeon).", "r²SCAN single point, with a search for lower electronic states, in the DFT code, 8 runs (129 to 161 atoms): 44 to 74 s each on one H100.", "PBEsol stresses of the perfect crystal, for its lattice, in the DFT code (1 atoms): 4 s on 16 vCPUs (AMD EPYC).", "PBEsol single point, with a search for lower electronic states, in the DFT code, 6 runs (129 to 161 atoms): 17 to 41 s each on one H100.", "RPBE stresses of the perfect crystal, for its lattice, in the DFT code (1 atoms): 5 s on 16 vCPUs (AMD EPYC).", "RPBE single point, with a search for lower electronic states, in the DFT code, 5 runs (160 to 161 atoms): 30 to 36 s each on one H100.", "r²SCAN single point, with a search for lower electronic states, in the DFT code, 2 runs (128 to 129 atoms): 40 to 42 s each on one H200.", "PBEsol single point, with a search for lower electronic states, in the DFT code, 2 runs (128 to 129 atoms): 18 to 19 s each on one H200.", "RPBE single point, with a search for lower electronic states, in the DFT code, 3 runs (128 to 129 atoms): 16 to 21 s each on one H200.", "r²SCAN relaxations of forms, paths and saddles in the DFT code, 5 runs (129 atoms): 147 to 1,610 s each on 8 vCPUs (AMD EPYC).", "r²SCAN relaxations of forms, paths and saddles in the DFT code, in which at least one calculation stopped for want of memory: 202 s on 8 vCPUs (AMD EPYC).", "r²SCAN single point, with a search for lower electronic states, in the DFT code (128 atoms): 372 s on 16 vCPUs (AMD EPYC).", "PBEsol single point, with a search for lower electronic states, in the DFT code (128 atoms): 125 s on 16 vCPUs (AMD EPYC).", "RPBE single point, with a search for lower electronic states, in the DFT code (128 atoms): 130 s on 16 vCPUs (AMD EPYC)."]}